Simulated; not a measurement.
{"material": "F-43m ZnTe(110) on P6₃/mmc K₃Bi(0001)", "family": "junctions of semiconductors and insulators", "design": {"substrate": "K3Bi", "film": "ZnTe", "fit": 1}, "method": "One abrupt interface between two stoichiometric slabs in vacuum, at 0 K, with the film strained to the substrate. Indices are on the axes of each space group's standard setting. Each crystal was relaxed beforehand in r²SCAN+rVV10 in VASP. The learned potential PET-MAD ranked its faces and endings, and with D3 chose the arrangement, and but for magnetic metals and some other magnets set the film's thinning and inner displacements and each slab's far face, which DFT holds as they are. r²SCAN+rVV10 in our DFT code (PAW, 480 eV, dipole correction) relaxed up to 6 Å on each side of the interface, and the same atoms of each slab alone, for up to three pairs of endings. The values are those of the pair with the highest work of separation less the cost of its two cuts, which is the potential's less what the bare slabs gain in DFT. Band edges are those of the unstrained bulk crystals in HSE06, plus any spin–orbit shift, lined up by the atoms' potentials in each slab's middle, and followed to the interface along any field there. The spin–orbit shifts of K₃Bi are HSE06's own, on that build. They're how far the whole zone's edges move, against the mean potential, when the coupling is turned on. The spin–orbit shifts of ZnTe are from r²SCAN in VASP.", "check_against_measurements": {"summary": "The valence offsets were compared with published measurements on 103 pairs, whatever face was measured, and the conduction offsets on 40, many of them derived from measured gaps. They were 0.91 and 0.93 eV off (root mean square). Half of the valence offsets were within 0.38 eV, but 19 missed by over 1 eV, and the worst by 3.9 eV. Sorted afterwards, those with a face that is said to be made neutral by a partly filled plane, or with a warning of a field, did no better than predicting no change, and those with a gap of over 6 eV were about 1.2 eV off. The work and the dipole are unchecked. About a fifth of the library was added after this comparison: most of its magnets, ordered alloys and semimetals, every crystal of over 24 atoms, and those with Pr, Nd or a noble gas.", "properties": {"valence offset": {"bar": "missed, with a mean error in a change of 0.92 eV, against a bar of 0.35 and 1.76 for predicting no change", "least_change_taken_as_resolved": "0.95 eV"}, "conduction offset": {"bar": "missed, with a mean error in a change of 0.70 eV, against a bar of 0.35 and 1.42 for predicting no change", "least_change_taken_as_resolved": "0.95 eV"}}}, "known_limit": "Our DFT code often warns that a k-mesh, which is shifted off Γ, lacks the crystal's symmetry. For 107 bulk crystals with that warning, the HSE06 gaps were within 0.1 eV of VASP's. Its effect on the slabs is untested.", "warnings": ["Nothing tests how far the two crystals would react in time, or whether this interface could be grown. Other faces, endings or oxygen contents can give very different values."], "caution": "Some of these results are doubtful; see the notes after them.", "substrate": {"formula": "K3Bi", "space_group": "P6_3/mmc", "lattice_lengths_A": [6.129, 6.129, 10.856], "face": "(0001)", "cells_in_the_ending": 1, "outer_planes_before_relaxing": "K, KBi at 1.8 Å", "on_the_relaxed_bare_face": "each element's outermost atom lies at a depth of 0.0 Å for K and 1.8 Å for Bi", "hse06_gap_eV": 0.06, "r2scan_rvv10_gap_without_spin_orbit_coupling_eV": 0.44, "spin_orbit_coupling_included": true, "bare_ionisation_energy_eV": 2.26, "bare_electron_affinity_eV": 2.2}, "film": {"formula": "ZnTe", "space_group": "F-43m", "lattice_lengths_A": [6.085, 6.085, 6.085], "face": "(110)", "cells_in_the_ending": 1, "outer_planes_before_relaxing": "ZnTe, ZnTe at 2.2 Å", "on_the_relaxed_bare_face": "each element's outermost atom lies at a depth of 0.0 Å for Te and 0.7 Å for Zn", "note": "The lattice lengths are the unstrained crystal's, and the bare levels the strained film's.", "hse06_gap_eV": 2.03, "r2scan_rvv10_gap_without_spin_orbit_coupling_eV": 1.83, "spin_orbit_coupling_included": true, "bare_ionisation_energy_eV": 5.36, "bare_electron_affinity_eV": 3.33}, "fit": "5 cells of ZnTe(110) on 4 of K₃Bi(0001), with [001] along [11-20], in 130.1 Å² and 170 atoms; the film is strained by +0.7% and −1.3% in the plane and +0.1% along its normal", "values": {"valence_offset_eV": null, "conduction_offset_eV": null, "work_of_separation_J_per_m2": 0.18, "shortest_distance_across_A": 3.34, "interface_dipole_eV": null, "alignment": null}, "standard_errors": {"valence_offset_eV": null, "conduction_offset_eV": null, "interface_dipole_eV": null}, "definitions": {"valence_offset_eV": "The film's valence edge less the substrate's.", "conduction_offset_eV": "The film's conduction edge less the substrate's.", "work_of_separation_J_per_m2": "The energy to part the interface into two relaxed slabs, with the film still strained.", "shortest_distance_across_A": "The shortest distance between an atom of the substrate and one of the film.", "interface_dipole_eV": "How far joining raises the film's levels against the substrate's, from where a common vacuum level puts them.", "standard_errors": "Rough allowances for tied endings, a field in a slab, charge in r²SCAN's bands or a semimetal's gap on the k-mesh. They aren't statistical, and leave out the method's own error."}, "search": ["the learned potential PET-MAD, with D3's dispersion, relaxed 32 placings, and has a work of separation of 0.36 J/m² for this one", "K₃Bi ends, before relaxing and in one cell of its face, in K, KBi at 1.8 Å", "ZnTe ends, before relaxing and in one cell of its face, in ZnTe, ZnTe at 2.2 Å"], "other_endings": [], "bonding": "shortest distance across 3.34 Å (Te–K, the film's atom first); contacts within 1.17 times their covalent radii and 0.7 Å of both atoms' shortest: Te–K 4.6 per nm² at 3.34–3.99 Å", "structure": {"cell_A": [[6.129, 0.0, 0.0], [0.0, 21.23, 0.0], [0.0, 0.0, 60.48]], "symbols": "K K Bi K K K Bi K K K Bi K K K Bi K K K Bi K K K Bi K K K Bi K K K Bi K K K Bi K K K Bi K K K Bi K K K Bi K K K Bi K K K Bi K K K Bi K K K Bi K K K Bi K K K Bi K K K Bi K K K Bi K Zn Te Zn Te Zn Te Zn Te Zn Te Zn Te Zn Te Zn Te Zn Te Zn Te Zn Te Zn Te Zn Te Zn Te Zn Te Zn Te Zn Te Zn Te Zn Te Zn Te Zn Te Zn Te Zn Te Zn Te Zn Te Zn Te Zn Te Zn Te Zn Te Zn Te Zn Te Zn Te Zn Te Zn Te Zn Te Zn Te Zn Te Zn Te Zn Te Zn Te Zn Te Zn Te Zn Te Zn Te Zn Te", "substrate_atoms": 80, "positions_from_the_learned_potential_A": [[0.01, 3.54, 7.4], [0.01, 0.0, 9.24], [3.07, 1.77, 9.17], [6.12, 3.54, 11.05], [3.06, 1.77, 12.85], [0.0, 0.0, 14.67], [-0.0, 3.54, 14.67], [3.06, 1.77, 16.48], [-0.0, 3.54, 18.28], [0.0, 0.0, 20.1], [3.06, 1.77, 20.1], [-0.0, 3.54, 21.91], [3.06, 1.77, 23.71], [0.0, 0.0, 25.52], [-0.0, 3.54, 25.52], [3.06, 1.77, 27.34], [6.09, 3.33, 29.2], [0.08, 0.1, 31.78], [3.08, 1.78, 30.95], [5.73, 4.06, 32.73], [3.07, 8.85, 7.4], [3.07, 5.31, 9.24], [0.01, 7.08, 9.17], [3.06, 8.84, 11.05], [6.13, 7.08, 12.85], [3.06, 5.31, 14.67], [3.06, 8.85, 14.67], [6.13, 7.08, 16.48], [3.06, 8.85, 18.28], [3.06, 5.31, 20.1], [6.13, 7.08, 20.1], [3.06, 8.85, 21.91], [6.13, 7.08, 23.71], [3.06, 5.31, 25.52], [3.06, 8.85, 25.52], [6.13, 7.08, 27.34], [3.07, 8.93, 29.31], [2.89, 5.35, 30.79], [5.99, 7.09, 30.79], [3.68, 8.69, 33.37], [0.01, 14.16, 7.4], [0.01, 10.62, 9.24], [3.07, 12.39, 9.17], [6.12, 14.15, 11.05], [3.06, 12.38, 12.85], [-0.0, 10.62, 14.67], [-0.0, 14.15, 14.67], [3.06, 12.38, 16.48], [-0.0, 14.15, 18.28], [-0.0, 10.62, 20.1], [3.06, 12.38, 20.1], [-0.0, 14.15, 21.91], [3.06, 12.38, 23.71], [-0.0, 10.62, 25.52], [-0.0, 14.15, 25.52], [3.06, 12.38, 27.34], [0.02, 14.18, 29.17], [0.15, 10.51, 31.23], [3.11, 12.37, 30.9], [6.01, 13.71, 32.7], [3.07, 19.46, 7.4], [3.07, 15.93, 9.24], [0.01, 17.7, 9.17], [3.06, 19.46, 11.05], [-0.0, 17.69, 12.85], [3.06, 15.92, 14.67], [3.06, 19.46, 14.67], [-0.0, 17.69, 16.48], [3.06, 19.46, 18.28], [3.06, 15.92, 20.1], [-0.0, 17.69, 20.1], [3.06, 19.46, 21.91], [-0.0, 17.69, 23.71], [3.06, 15.92, 25.52], [3.06, 19.46, 25.52], [-0.0, 17.69, 27.34], [3.05, 19.56, 29.35], [3.03, 15.92, 31.21], [6.12, 17.72, 30.93], [3.32, 19.32, 33.2], [1.38, 8.91, 52.34], [0.14, 11.04, 53.08], [4.93, 11.04, 50.82], [3.37, 8.91, 50.71], [1.83, 8.91, 48.56], [0.28, 11.03, 48.6], [4.91, 11.02, 46.44], [3.36, 8.9, 46.44], [1.84, 8.9, 44.28], [0.3, 11.03, 44.28], [4.91, 11.02, 42.13], [3.36, 8.9, 42.13], [1.85, 8.91, 40.02], [0.28, 11.02, 39.91], [4.93, 11.03, 37.73], [3.37, 8.9, 37.79], [1.34, 8.91, 36.22], [0.15, 11.04, 35.39], [1.38, 13.16, 52.34], [0.14, 15.28, 53.08], [4.93, 15.28, 50.82], [3.37, 13.16, 50.71], [1.83, 13.15, 48.56], [0.28, 15.28, 48.6], [4.91, 15.27, 46.44], [3.36, 13.15, 46.44], [1.84, 13.15, 44.28], [0.3, 15.27, 44.28], [4.91, 15.27, 42.13], [3.36, 13.15, 42.13], [1.83, 13.13, 40.04], [0.31, 15.28, 39.96], [4.89, 15.27, 37.86], [3.36, 13.13, 37.85], [1.41, 13.17, 36.2], [0.11, 15.31, 35.59], [1.38, 17.41, 52.34], [0.14, 19.53, 53.08], [4.93, 19.53, 50.82], [3.37, 17.41, 50.71], [1.83, 17.4, 48.56], [0.28, 19.52, 48.6], [4.91, 19.52, 46.44], [3.36, 17.4, 46.44], [1.84, 17.39, 44.28], [0.3, 19.52, 44.28], [4.91, 19.52, 42.13], [3.36, 17.4, 42.13], [1.85, 17.4, 40.03], [0.3, 19.52, 39.95], [4.98, 19.54, 37.77], [3.39, 17.43, 37.83], [1.41, 17.42, 36.23], [0.19, 19.55, 35.42], [1.38, 0.42, 52.34], [0.14, 2.55, 53.08], [4.93, 2.54, 50.82], [3.37, 0.42, 50.71], [1.83, 0.42, 48.56], [0.28, 2.54, 48.6], [4.91, 2.53, 46.44], [3.36, 0.41, 46.44], [1.84, 0.41, 44.28], [0.3, 2.53, 44.28], [4.91, 2.53, 42.13], [3.36, 0.41, 42.13], [1.84, 0.41, 40.04], [0.31, 2.54, 39.96], [4.9, 2.55, 37.85], [3.4, 0.4, 37.87], [1.46, 0.41, 36.23], [0.16, 2.51, 35.6], [1.38, 4.67, 52.34], [0.14, 6.79, 53.08], [4.93, 6.79, 50.82], [3.37, 4.67, 50.71], [1.83, 4.66, 48.56], [0.28, 6.79, 48.6], [4.91, 6.78, 46.44], [3.36, 4.66, 46.44], [1.84, 4.66, 44.28], [0.3, 6.78, 44.28], [4.91, 6.78, 42.13], [3.36, 4.66, 42.13], [1.83, 4.67, 40.04], [0.29, 6.8, 39.95], [4.96, 6.78, 37.78], [3.38, 4.69, 37.87], [1.42, 4.66, 36.25], [0.14, 6.76, 35.44]], "relaxed_positions_A": [[0.01, 3.54, 7.4], [0.01, 0.0, 9.24], [3.07, 1.77, 9.17], [6.12, 3.54, 11.05], [3.06, 1.77, 12.85], [0.0, 0.0, 14.67], [0.0, 3.54, 14.67], [3.06, 1.77, 16.48], [0.0, 3.54, 18.28], [0.0, 0.0, 20.1], [3.06, 1.77, 20.1], [0.0, 3.54, 21.91], [3.06, 1.77, 23.71], [0.0, 0.0, 25.52], [0.0, 3.54, 25.52], [3.06, 1.77, 27.34], [6.1, 3.3, 29.13], [0.06, 0.07, 31.63], [3.08, 1.79, 31.02], [5.73, 3.98, 32.65], [3.07, 8.85, 7.4], [3.07, 5.31, 9.24], [0.01, 7.08, 9.17], [3.06, 8.84, 11.05], [6.13, 7.08, 12.85], [3.06, 5.31, 14.67], [3.06, 8.85, 14.67], [6.13, 7.08, 16.48], [3.06, 8.85, 18.28], [3.06, 5.31, 20.1], [6.13, 7.08, 20.1], [3.06, 8.85, 21.91], [6.13, 7.08, 23.71], [3.06, 5.31, 25.52], [3.06, 8.85, 25.52], [6.13, 7.08, 27.34], [3.06, 8.93, 29.2], [2.9, 5.35, 30.67], [6.01, 7.1, 30.91], [3.4, 8.76, 33.08], [0.01, 14.16, 7.4], [0.01, 10.62, 9.24], [3.07, 12.39, 9.17], [6.12, 14.15, 11.05], [3.06, 12.38, 12.85], [0.0, 10.62, 14.67], [0.0, 14.15, 14.67], [3.06, 12.38, 16.48], [0.0, 14.15, 18.28], [0.0, 10.62, 20.1], [3.06, 12.38, 20.1], [0.0, 14.15, 21.91], [3.06, 12.38, 23.71], [0.0, 10.62, 25.52], [0.0, 14.15, 25.52], [3.06, 12.38, 27.34], [0.02, 14.19, 29.1], [0.08, 10.54, 31.12], [3.1, 12.35, 30.98], [6.07, 13.83, 32.59], [3.07, 19.46, 7.4], [3.07, 15.93, 9.24], [0.01, 17.7, 9.17], [3.06, 19.46, 11.05], [0.0, 17.69, 12.85], [3.06, 15.92, 14.67], [3.06, 19.46, 14.67], [0.0, 17.69, 16.48], [3.06, 19.46, 18.28], [3.06, 15.92, 20.1], [0.0, 17.69, 20.1], [3.06, 19.46, 21.91], [0.0, 17.69, 23.71], [3.06, 15.92, 25.52], [3.06, 19.46, 25.52], [0.0, 17.69, 27.34], [3.06, 19.56, 29.26], [3.07, 15.91, 31.19], [6.16, 17.72, 31.06], [3.26, 19.34, 33.01], [1.4, 8.92, 52.35], [0.16, 11.04, 53.09], [4.95, 11.04, 50.83], [3.39, 8.92, 50.72], [1.86, 8.91, 48.57], [0.3, 11.03, 48.62], [4.93, 11.03, 46.45], [3.38, 8.91, 46.45], [1.87, 8.9, 44.3], [0.32, 11.03, 44.3], [4.93, 11.03, 42.14], [3.38, 8.91, 42.14], [1.86, 8.91, 40.0], [0.28, 11.02, 39.94], [4.95, 11.01, 37.7], [3.38, 8.88, 37.83], [1.29, 8.89, 36.32], [0.16, 11.03, 35.41], [1.4, 13.16, 52.35], [0.16, 15.29, 53.09], [4.95, 15.29, 50.83], [3.39, 13.16, 50.72], [1.86, 13.16, 48.57], [0.3, 15.28, 48.62], [4.93, 15.27, 46.45], [3.38, 13.15, 46.45], [1.87, 13.15, 44.3], [0.32, 15.27, 44.3], [4.93, 15.27, 42.14], [3.38, 13.15, 42.14], [1.84, 13.13, 40.01], [0.31, 15.27, 39.98], [4.91, 15.25, 37.82], [3.37, 13.12, 37.86], [1.44, 13.14, 36.18], [0.15, 15.3, 35.59], [1.4, 17.41, 52.35], [0.16, 19.53, 53.09], [4.95, 19.53, 50.83], [3.39, 17.41, 50.72], [1.86, 17.4, 48.57], [0.3, 19.53, 48.62], [4.93, 19.52, 46.45], [3.38, 17.4, 46.45], [1.87, 17.4, 44.3], [0.32, 19.52, 44.3], [4.93, 19.52, 42.14], [3.38, 17.4, 42.14], [1.86, 17.4, 40.01], [0.3, 19.51, 39.97], [5.01, 19.55, 37.73], [3.4, 17.43, 37.85], [1.43, 17.42, 36.2], [0.19, 19.53, 35.41], [1.4, 0.42, 52.35], [0.16, 2.55, 53.09], [4.95, 2.55, 50.83], [3.39, 0.43, 50.72], [1.86, 0.42, 48.57], [0.3, 2.54, 48.62], [4.93, 2.54, 46.45], [3.38, 0.41, 46.45], [1.87, 0.41, 44.3], [0.32, 2.54, 44.3], [4.93, 2.54, 42.14], [3.38, 0.41, 42.14], [1.84, 0.41, 40.02], [0.3, 2.54, 39.99], [4.9, 2.56, 37.82], [3.4, 0.4, 37.89], [1.46, 0.4, 36.22], [0.17, 2.51, 35.62], [1.4, 4.67, 52.35], [0.16, 6.79, 53.09], [4.95, 6.79, 50.83], [3.39, 4.67, 50.72], [1.86, 4.66, 48.57], [0.3, 6.79, 48.62], [4.93, 6.78, 46.45], [3.38, 4.66, 46.45], [1.87, 4.66, 44.3], [0.32, 6.78, 44.3], [4.93, 6.78, 42.14], [3.38, 4.66, 42.14], [1.84, 4.68, 40.03], [0.29, 6.8, 39.97], [5.01, 6.78, 37.71], [3.38, 4.7, 37.89], [1.38, 4.68, 36.28], [0.16, 6.77, 35.38]], "largest_force_eV_per_A": 0.041}, "notes_on_the_results": {"warnings": ["Spin–orbit coupling may close or invert K₃Bi's gap, so its edges may be out by a few tenths of an eV.", "The comparison with measurements had no search of the whole zone, and took every spin–orbit shift from r²SCAN, so it doesn't test how the edges of K₃Bi are found here."], "why_null": "Values of valence_offset_eV, conduction_offset_eV, interface_dipole_eV and alignment that aren't known to be sound are left out."}, "run_times": ["structure search with the learned potential PET-MAD and D3 (170 atoms): 166 s on 16 vCPUs (AMD EPYC).", "r²SCAN+rVV10 potentials and edges of a bulk crystal in our DFT code, 2 runs (2 to 8 atoms): 4 to 8 s each on 16 vCPUs (AMD EPYC).", "HSE06 band edges of a bulk crystal in our DFT code, 2 runs (2 to 8 atoms): 17 to 26 s each on 16 vCPUs (AMD EPYC, Intel Xeon).", "r²SCAN+rVV10 relaxation of a slab in our DFT code (170 atoms): 1,099 s on 60 vCPUs (Intel Xeon).", "r²SCAN+rVV10 single point of a slab in our DFT code (170 atoms): 389 s on 60 vCPUs (Intel Xeon).", "r²SCAN+rVV10 relaxation of a slab in our DFT code, 2 runs (80 to 90 atoms): 110 to 345 s each on 16 vCPUs (Intel Xeon).", "r²SCAN+rVV10 single point of a slab in our DFT code, 2 runs (80 to 90 atoms): 118 to 130 s each on 16 vCPUs (Intel Xeon).", "HSE06 band edges of K₃Bi, at listed points and over the zone, in our DFT code (8 atoms): 13 s on 16 vCPUs (Intel Xeon).", "HSE06 band edges of K₃Bi over the zone, without and with spin–orbit coupling, each started from r²SCAN, in our DFT code (8 atoms): 55 s on 16 vCPUs (Intel Xeon).", "HSE06 band edges of ZnTe, at listed points and over the zone, in our DFT code (2 atoms): 11 s on 16 vCPUs (Intel Xeon)."]}